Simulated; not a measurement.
{"property": "energy of slip along a plane", "host": "ZnSe", "host_structure": "zinc-blende", "slip": "slip by 1/2[1 -1 0] on (1 1 1), in the shuffle set", "condition": "+2% of biaxial strain", "series": ["The slip by 1/2[1 -1 0] on (1 1 1), in the shuffle set in zinc-blende ZnSe, by biaxial strain"], "definition": "It's the generalised stacking-fault energy: the excess over the perfect crystal, for each unit of area, as the crystal above a plane slips on that below. Its highest value is the unstable fault energy, and isn't a dislocation's Peierls barrier. On the straight path the atoms and the cell relax only along the normal. Its second half mirrors its first. On the free path they also relax sideways, at right angles to the vector. No atom relaxes along the vector, and the plane keeps its smallest cell, so a lower route may exist. The strain lies in the fault's plane, and the crystal is free along the normal.", "method": "r²SCAN, with plane waves and PAW, in a leaning periodic cell of 14 atoms with no vacuum, and one slip plane in its 23 Å. The learned potential PET-MAD mapped 165 shifts, up to 1.4 Å to either side of the straight path, in the unstrained neutral crystal. Its lowest route gave the free path's starts. The plane waves faded out smoothly about a cutoff of 450 eV, with Gaussian smearing of 0.05 eV, and energies are taken to zero width. It was relaxed on 7×7×1 k-points, and its energy is on 11×11×1. The DFT code's search for lower electronic states ran on each final structure, and included magnetic ones. HSE06, PBEsol and LDA repeated the highest points as single points on r²SCAN's structures, at 300, 300 and 300 eV. The structures were scaled by 0.994 for PBEsol and 0.983 for LDA, which brings the pure host to that functional's own volume. HSE06 took the coarser mesh, and its energies add r²SCAN's change from that to the finer one. There is no spin–orbit coupling, and no vibration or temperature. Neighbours are listed out to 2.99 Å, or to 1.22 times the nearest one's distance if that is more.", "known_errors": "The energy of slip hasn't been checked against measurements. Cells half as long again moved six curves' tops by 0.3% on average. A search on a wider grid, with about four times the points, found no lower unbroken path for any of 20 curves drawn at random. The effect of strain or of carriers hasn't been checked against measurements.", "geometry_r2SCAN": {"vector_in_the_printed_cells_ang": [2.043, -3.54, 0.0], "its_length_ang": 4.087, "gap_between_the_atomic_planes_ang": 2.457}, "straight_path": {"highest_energy_mJ_per_m2": {"r2SCAN": 898, "HSE06": 873, "PBEsol": 839, "LDA": 892}, "agreement": "The methods agree on the sign. They span 59, or 7% of their mean size.", "its_share_of_the_vector": 0.5, "steepest_slope_r2SCAN_GPa": 7.41, "curve_r2SCAN": {"share_of_the_vector": [0.071, 0.143, 0.214, 0.286, 0.357, 0.429, 0.5], "energy_mJ_per_m2": [26.5, 111, 252, 443, 656, 831, 898], "restoring_stress_GPa": [1.91, 3.86, 5.76, 7.19, 7.08, 4.43, 0.0], "expansion_along_the_normal_ang": [0.0, -0.01, -0.01, -0.01, 0.02, 0.06, 0.08], "gap_on_the_mesh_eV": [2.24, 2.17, 2.06, 1.92, 1.75, 1.6, 1.51], "shortest_distance_across_the_plane_ang": ["Zn–Se 2.47", "Zn–Se 2.49", "Zn–Se 2.54", "Zn–Se 2.62", "Zn–Se 2.76", "Zn–Se 2.96", "Zn–Se 3.16"]}, "at_the_highest_point_r2SCAN": {"on_the_coarser_mesh_mJ_per_m2": 904, "nearest_inequivalent_atoms": [{"element": "Zn", "height_ang": -4.5, "neighbours_ang": "1 Se at 2.473, 3 Se at 2.481", "bader_charge_e": 0.83}, {"element": "Se", "height_ang": -2.02, "neighbours_ang": "1 Zn at 2.473, 3 Zn at 2.497", "bader_charge_e": -0.8}, {"element": "Zn", "height_ang": -1.21, "neighbours_ang": "3 Se at 2.497", "bader_charge_e": 0.88}, {"element": "Se", "height_ang": 1.21, "neighbours_ang": "3 Zn at 2.506", "bader_charge_e": -0.91}, {"element": "Zn", "height_ang": 2.05, "neighbours_ang": "1 Se at 2.461, 3 Se at 2.506", "bader_charge_e": 0.83}, {"element": "Se", "height_ang": 4.51, "neighbours_ang": "1 Zn at 2.461, 3 Zn at 2.478", "bader_charge_e": -0.83}], "cell_ang": [[4.087, 0.0, 0.0], [2.044, 3.539, 0.0], [-1.022, -0.59, 22.698]], "atoms_ang": ["Se 2.044 1.180 1.191", "Zn 4.087 2.360 1.952", "Se 4.087 2.360 4.423", "Zn 0.000 0.000 5.187", "Se 0.000 0.000 7.661", "Zn 2.044 1.180 8.478", "Se 5.109 2.950 10.891", "Zn 1.022 0.590 11.736", "Se 1.022 0.590 14.197", "Zn 3.065 1.770 14.953", "Se 3.065 1.770 17.425", "Zn 5.109 2.950 18.187", "Se 5.109 2.950 20.657", "Zn 1.022 0.590 21.418"]}}, "free_path": {"highest_energy_mJ_per_m2": {"r2SCAN": 785, "HSE06": 774, "PBEsol": 736, "LDA": 781}, "agreement": "The methods agree on the sign. They span 49, or 6% of their mean size.", "its_share_of_the_vector": 0.5, "curve_r2SCAN": {"share_of_the_vector": [0.071, 0.143, 0.214, 0.286, 0.357, 0.429, 0.5, 0.571, 0.643, 0.714, 0.786, 0.857, 0.929], "energy_mJ_per_m2": [26.4, 109, 242, 414, 596, 735, 785, 735, 596, 414, 242, 109, 26.4], "restoring_stress_GPa": [1.89, 3.73, 5.35, 6.31, 5.83, 3.42, 0.0, -3.42, -5.83, -6.31, -5.35, -3.73, -1.89], "expansion_along_the_normal_ang": [0.0, -0.01, -0.02, -0.04, -0.06, -0.07, -0.08, -0.07, -0.06, -0.04, -0.02, -0.01, 0.0], "move_to_the_side_ang": [-0.02, -0.08, -0.16, -0.28, -0.45, -0.61, -0.7, -0.61, -0.45, -0.28, -0.16, -0.08, -0.02], "gap_on_the_mesh_eV": [2.24, 2.18, 2.09, 1.98, 1.88, 1.81, 1.77, 1.81, 1.88, 1.98, 2.09, 2.18, 2.24], "shortest_distance_across_the_plane_ang": ["Zn–Se 2.46", "Zn–Se 2.49", "Zn–Se 2.54", "Zn–Se 2.61", "Zn–Se 2.74", "Zn–Se 2.91", "Zn–Se 3.12", "Zn–Se 2.91", "Zn–Se 2.74", "Zn–Se 2.61", "Zn–Se 2.54", "Zn–Se 2.49", "Zn–Se 2.46"]}, "at_the_highest_point_r2SCAN": {"on_the_coarser_mesh_mJ_per_m2": 791, "nearest_inequivalent_atoms": [{"element": "Zn", "height_ang": -4.4, "neighbours_ang": "1 Se at 2.469, 2 Se at 2.479, 1 Se at 2.486", "bader_charge_e": 0.84}, {"element": "Se", "height_ang": -1.93, "neighbours_ang": "1 Zn at 2.450, 1 Zn at 2.469, 2 Zn at 2.509", "bader_charge_e": -0.8}, {"element": "Zn", "height_ang": -1.14, "neighbours_ang": "1 Se at 2.450, 2 Se at 2.509", "bader_charge_e": 0.89}, {"element": "Se", "height_ang": 1.14, "neighbours_ang": "1 Zn at 2.477, 2 Zn at 2.532", "bader_charge_e": -0.92}, {"element": "Zn", "height_ang": 2.0, "neighbours_ang": "1 Se at 2.457, 1 Se at 2.477, 2 Se at 2.532", "bader_charge_e": 0.83}, {"element": "Se", "height_ang": 4.46, "neighbours_ang": "1 Zn at 2.457, 3 Zn at 2.479", "bader_charge_e": -0.83}], "cell_ang": [[4.087, 0.0, 0.0], [2.044, 3.539, 0.0], [-1.624, -0.938, 22.548]], "atoms_ang": ["Se 2.122 1.225 1.276", "Zn 4.165 2.405 2.040", "Se 4.171 2.408 4.508", "Zn 0.087 0.051 5.276", "Se 0.018 0.010 7.743", "Zn 2.025 1.169 8.536", "Se 4.566 2.636 10.808", "Zn 0.445 0.257 11.675", "Se 0.503 0.291 14.131", "Zn 2.547 1.471 14.890", "Se 2.544 1.469 17.359", "Zn 4.587 2.648 18.124", "Se 4.586 2.648 20.592", "Zn 0.499 0.288 21.356"]}}, "perfect_crystal_r2SCAN": {"space_group": "F-43m (216)", "unstrained_cell_to_which_the_indices_refer": {"a_ang": 5.667, "b_ang": 5.667, "c_ang": 5.667, "alpha": 90.0, "beta": 90.0, "gamma": 90.0}, "bulk_modulus_at_fixed_shape_and_sites_GPa": 65, "unstrained_gap_eV": 1.88, "stress_xx_yy_zz_GPa_tension_positive": [2.5, 2.5, 0.0], "atoms": [{"element": "Se", "neighbours_ang": "1 Zn at 2.457, 3 Zn at 2.483", "bader_charge_e": -0.84}, {"element": "Zn", "neighbours_ang": "1 Se at 2.457, 3 Se at 2.483", "bader_charge_e": 0.84}]}, "run_times": ["r²SCAN relaxation of the perfect crystal, in the DFT code (2 atoms): 9 s on 8 vCPUs (AMD EPYC).", "a search of paths of slip on the learned potential PET-MAD (8 atoms): 24 s on 16 vCPUs (Intel Xeon).", "r²SCAN single points of the perfect crystal, in the DFT code (14 atoms): 118 s on 8 vCPUs (Intel Xeon).", "r²SCAN relaxations and single points along a slip, in the DFT code, 3 runs (14 atoms): 54 to 926 s each on 16 vCPUs (AMD EPYC, Intel Xeon).", "HSE06 single points on r²SCAN's structures, in the DFT code (14 atoms): 357 s on 16 vCPUs (Intel Xeon).", "PBEsol search for the perfect crystal's volume, in the DFT code (2 atoms): 4 s on 8 vCPUs (AMD EPYC).", "PBEsol single points on r²SCAN's structures, in the DFT code (14 atoms): 45 s on 16 vCPUs (Intel Xeon 6975P-C).", "LDA search for the perfect crystal's volume, in the DFT code (2 atoms): 4 s on 8 vCPUs (AMD EPYC).", "LDA single points on r²SCAN's structures, in the DFT code (14 atoms): 40 s on 16 vCPUs (AMD EPYC 9755)."]}